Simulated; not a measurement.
{"series": "Adsorption of the hydrides of Si, P, S and Cl on AlN(0001), with NH₂ on three in four of the top Al atoms and NH₃ on the rest, beyond DFT", "what_changes": "the element", "about": "These values are gathered from the members' own records, and the series may have further members that aren't given here. A pair of members is compared in the methods that have both. The methods disagree on it if two put it in opposite orders, each by more than any stated margin, and it's otherwise too close to tell if one is within that margin. Signs are counted likewise. A percentage is null where the mean size is within the margin. Agreement between methods doesn't show that they're right.", "quantities": [{"quantity": "adsorption energy, in eV", "methods_and_checks": ["Plane-wave PAW DFT, with one adsorbate in a periodic slab's cell. A learned potential proposed the poses, r²SCAN+rVV10 relaxed the best, and the other functionals took its lowest structure, which they relaxed again on metals and left as it was elsewhere, so another form may be lower in them. Each value is for the lowest structure found in which the adsorbate stays whole, counted from the clean slab and the free adsorbate, and is negative for binding. A member that reacted in every start, or in effect in its lowest structure, is missing. Reactions weren't searched for and no barrier was calculated, so a member with no remark on a lower product may be only metastable too. Members can also differ in their cell, as each one's coverage shows, and unlike surfaces in their slab's thickness and in how fully they're ended. The methods beyond DFT are single points on r²SCAN+rVV10's structures. The RPA takes the whole slab and PBEsol's orbitals, and rSE adds renormalised single excitations. A CCSD(T)-corrected value is RPA+rSE's on the slab, or failing that r²SCAN+rVV10's, plus CCSD(T)'s difference from it on a capped cluster."], "members": [{"member": "SiH4", "note": "1.0 per nm²; no bond to the surface; in r²SCAN+rVV10 its class is unchecked against measurements; in RPA+rSE its class is unchecked against measurements", "RPA+rSE": -0.2, "RPA": -0.14, "r²SCAN+rVV10": -0.23, "rev-vdW-DF2": -0.2, "RPBE-D3": -0.23, "HSE06-D3": -0.27, "ωB97M-V": -0.26}, {"member": "H2S", "note": "1.0 per nm²; hydrogen-bonded; in r²SCAN+rVV10 its class is unchecked against measurements; in RPA+rSE its class is unchecked against measurements", "RPA+rSE": -0.21, "RPA": -0.14, "r²SCAN+rVV10": -0.27, "rev-vdW-DF2": -0.24, "RPBE-D3": -0.28, "HSE06-D3": -0.29, "ωB97M-V": -0.23}, {"member": "HCl", "note": "1.0 per nm²; no bond to the surface; the search also met a lower product of a reaction, at -1.20 eV in r²SCAN+rVV10; in r²SCAN+rVV10 its class is unchecked against measurements; in RPA+rSE its class is unchecked against measurements", "RPA+rSE": -0.13, "RPA": -0.08, "r²SCAN+rVV10": -0.16, "rev-vdW-DF2": -0.14, "RPBE-D3": -0.15, "HSE06-D3": -0.16, "ωB97M-V": -0.16}], "agreement": {"margin": 0.05, "all methods": {"on_each_member's_sign": {"agree": 3, "disagree": 0}, "on_each_pair's_order": {"agree": 2, "disagree": 0, "too_close_to_tell": 1}}, "RPA against RPA+rSE": {"on_each_member's_sign": {"agree": 3, "disagree": 0}, "on_each_pair's_order": {"agree": 2, "disagree": 0, "too_close_to_tell": 1}, "mean_difference": 0.06, "mean_absolute_difference_as_percent_of_the_mean_size": 33.3, "mean_absolute_difference_in_changes_between_members_as_percent_of_their_mean_size": 25.0}, "r²SCAN+rVV10 against RPA+rSE": {"on_each_member's_sign": {"agree": 3, "disagree": 0}, "on_each_pair's_order": {"agree": 2, "disagree": 0, "too_close_to_tell": 1}, "mean_difference": -0.04, "mean_absolute_difference_as_percent_of_the_mean_size": 22.2, "mean_absolute_difference_in_changes_between_members_as_percent_of_their_mean_size": 37.5}, "rev-vdW-DF2 against RPA+rSE": {"on_each_member's_sign": {"agree": 3, "disagree": 0}, "on_each_pair's_order": {"agree": 2, "disagree": 0, "too_close_to_tell": 1}, "mean_difference": -0.0133, "mean_absolute_difference_as_percent_of_the_mean_size": 7.4, "mean_absolute_difference_in_changes_between_members_as_percent_of_their_mean_size": 37.5}, "RPBE-D3 against RPA+rSE": {"on_each_member's_sign": {"agree": 3, "disagree": 0}, "on_each_pair's_order": {"agree": 2, "disagree": 0, "too_close_to_tell": 1}, "mean_difference": -0.04, "mean_absolute_difference_as_percent_of_the_mean_size": 22.2, "mean_absolute_difference_in_changes_between_members_as_percent_of_their_mean_size": 62.5}, "HSE06-D3 against RPA+rSE": {"on_each_member's_sign": {"agree": 3, "disagree": 0}, "on_each_pair's_order": {"agree": 2, "disagree": 0, "too_close_to_tell": 1}, "mean_difference": -0.06, "mean_absolute_difference_as_percent_of_the_mean_size": 33.3, "mean_absolute_difference_in_changes_between_members_as_percent_of_their_mean_size": 62.5}, "ωB97M-V against RPA+rSE": {"on_each_member's_sign": {"agree": 3, "disagree": 0}, "on_each_pair's_order": {"agree": 2, "disagree": 0, "too_close_to_tell": 1}, "mean_difference": -0.0367, "mean_absolute_difference_as_percent_of_the_mean_size": 20.4, "mean_absolute_difference_in_changes_between_members_as_percent_of_their_mean_size": 50.0}}}]}